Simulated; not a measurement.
{"formula": "LiMgRhH6", "space_group": "P-43m", "property": "effective masses", "method": {"name": "r²SCAN without spin–orbit coupling or phonons, as the bare bands' conductivity masses, averaged over each edge's carriers at 300 K", "program": "The DFT code and BoltzTraP2 26.3.1", "known_error": "We have no test on the edges of a gap that may lie between d levels, whose masses depend strongly on the functional."}, "notes": ["The distance to the next band is the least at one k-point, among the states within 0.1 eV of the edge.", "Coordinates of k are in the reciprocal axes of the conventional cell.", "The remaining notes are on the crystal's structure and ground state.", "The gap in r²SCAN is typically 20 to 30% too narrow, by our tests."], "structure": {"cell": {"a": 6.612}, "sites": [["Li", "1a", 0, 0, 0], ["Li", "3d", 0.5, 0, 0], ["Mg", "1b", 0.5, 0.5, 0.5], ["Mg", "3c", 0, 0.5, 0.5], ["Rh", "4e", 0.2581, 0.2581, 0.2581], ["H", "12i", 0.2512, 0.2512, 0.505], ["H", "12i", 0.2529, 0.2529, 0.0113]], "relaxed_in": "r²SCAN", "starting_structure": "a guess, made by putting other elements into another crystal's structure, and relaxing or resizing it with learned potentials"}, "values": {"electron_mass_mₑ": 0.51, "electron_density_of_states_mass_mₑ": 1.2, "effective_density_of_conduction_states_at_300_K_per_cm3": 3.4e+19, "conduction_bottom_at": "Γ", "distance_to_the_next_conduction_band_eV": 0.0, "hole_mass_mₑ": 0.79, "hole_density_of_states_mass_mₑ": 4.9, "effective_density_of_valence_states_at_300_K_per_cm3": 2.7e+20, "valence_top_at": "near k = (0.38, 0.38, 0)", "distance_to_the_next_valence_band_eV": 0.0}, "ground_state": {"method": "r²SCAN", "program": "dft", "energy_above_hull_meV_per_atom": 0, "magnetic_order": "none"}, "notes_on_the_results": {"notes": ["Three bands meet at the conduction bottom, to within 5 meV."]}, "run_times": {"this_property": ["r²SCAN single point with band energies, 6 runs (36 atoms, 32 k-points): from 8 s (bands at 19 k-points) to 75 s (bands at 320 k-points) on 16 vCPUs (Intel Xeon), summing to 3.5 min.", "r²SCAN single point with band energies (36 atoms, 32 k-points, bands at 1 k-point): 8 s on 4 vCPUs (Intel Xeon).", "BoltzTraP2, band interpolation and Boltzmann transport (36 atoms, 11 bands, 586 irreducible k-points): 19 s on 4 vCPUs (AMD EPYC).", "Together these used 57 vCPU-minutes."]}}